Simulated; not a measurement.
{"series": "Adsorption of CoCp2 on Si(111)", "what_changes": "how the surface is ended", "about": "These values are gathered from the members' own records, and the series may have further members that aren't given here. A pair of members is compared in the methods that have both. The methods disagree on it if two put it in opposite orders, each by more than any stated margin, and it's otherwise too close to tell if one is within that margin. Signs are counted likewise. A percentage is null where the mean size is within the margin. Agreement between methods doesn't show that they're right.", "quantities": [{"quantity": "adsorption energy, in eV", "methods_and_checks": ["Plane-wave PAW DFT, with one adsorbate in a periodic slab's cell. A learned potential proposed the poses, r²SCAN+rVV10 relaxed the best, and the other functionals took its lowest structure, which they relaxed again on metals and left as it was elsewhere, so another form may be lower in them. Each value is for the lowest structure found in which the adsorbate stays whole, counted from the clean slab and the free adsorbate, and is negative for binding. A member that reacted in every start, or in effect in its lowest structure, is missing. Reactions weren't searched for and no barrier was calculated, so a member with no remark on a lower product may be only metastable too. Members can also differ in their cell, as each one's coverage shows, and unlike surfaces in their slab's thickness and in how fully they're ended."], "members": [{"member": "Si(111), with one CH₃ on each top Si atom", "note": "0.9 per nm²; no bond to the surface; its class is unchecked against measurements", "r²SCAN+rVV10": -0.37, "rev-vdW-DF2": -0.33, "RPBE-D3": -0.36, "HSE06-D3": -0.39, "ωB97M-V": -0.43}, {"member": "Si(111), with one Cl on each top Si atom", "note": "0.9 per nm²; no bond to the surface; its class is unchecked against measurements; its own record has a doubt", "r²SCAN+rVV10": -0.82, "rev-vdW-DF2": -0.89, "RPBE-D3": -0.85, "HSE06-D3": -0.54}, {"member": "Si(111), with one H on each top Si atom", "note": "0.9 per nm²; no bond to the surface; its class is unchecked against measurements; its own record has a doubt", "r²SCAN+rVV10": -0.4, "rev-vdW-DF2": -0.46, "RPBE-D3": -0.46, "HSE06-D3": -0.47}], "agreement": {"margin": 0.05, "all methods": {"on_each_member's_sign": {"agree": 3, "disagree": 0}, "on_each_pair's_order": {"agree": 2, "disagree": 0, "too_close_to_tell": 1}}, "rev-vdW-DF2 against r²SCAN+rVV10": {"on_each_member's_sign": {"agree": 3, "disagree": 0}, "on_each_pair's_order": {"agree": 2, "disagree": 0, "too_close_to_tell": 1}, "mean_difference": -0.03, "mean_absolute_difference_as_percent_of_the_mean_size": 10.7, "mean_absolute_difference_in_changes_between_members_as_percent_of_their_mean_size": 24.4}, "RPBE-D3 against r²SCAN+rVV10": {"on_each_member's_sign": {"agree": 3, "disagree": 0}, "on_each_pair's_order": {"agree": 2, "disagree": 0, "too_close_to_tell": 1}, "mean_difference": -0.0267, "mean_absolute_difference_as_percent_of_the_mean_size": 6.3, "mean_absolute_difference_in_changes_between_members_as_percent_of_their_mean_size": 15.6}, "HSE06-D3 against r²SCAN+rVV10": {"on_each_member's_sign": {"agree": 3, "disagree": 0}, "on_each_pair's_order": {"agree": 2, "disagree": 0, "too_close_to_tell": 1}, "mean_difference": 0.0633, "mean_absolute_difference_as_percent_of_the_mean_size": 23.3, "mean_absolute_difference_in_changes_between_members_as_percent_of_their_mean_size": 77.8}}}]}